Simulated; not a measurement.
{"formula": "MgNi2Zn3", "space_group": "P6/mmm", "property": "Bader charges", "method": {"name": "r²SCAN, with Bader's analysis of the density", "program": "our DFT code", "known_error": "In our tests on over 100 crystals, our DFT code's and VASP's mean charges of an element differed by 0.01 e in the median, and by about 0.3 e at most, in perchlorates, where our DFT code's match a calculation with all the electrons."}, "notes": ["Sites are numbered by element in the order of the structure's list, and are given only where an element's atoms differ by 0.05 e or more.", "A Bader charge is not an oxidation state: in a salt it's usually smaller, and in an alloy it also counts how the atoms share the space.", "Our own script averages the atoms' charges, and gives any maximum of the density on a bond between two like atoms of a non-metal or metalloid to those atoms.", "Electrons between the atoms, as in an electride, count as an atom's unless the density has a maximum there."], "structure": {"cell": {"a": 8.613, "c": 3.995}, "sites": [["Mg", "1a", 0, 0, 0], ["Mg", "2d", "1/3", "2/3", 0.5], ["Ni", "6l", 0.1809, 0.3618, 0], ["Zn", "3f", 0.5, 0, 0], ["Zn", "6k", 0.2962, 0, 0.5]], "relaxed_in": "r²SCAN", "starting_structure": "a guess, made by putting other elements into another crystal's structure, and relaxing or resizing it with learned potentials"}, "values": {"mean_charges_e": {"Mg": 1.58, "Ni": -0.67, "Zn": -0.08}, "charges_of_unlike_sites_e": {"Zn1": -0.12, "Zn2": -0.06}, "mean_basin_volumes_Å3": {"Mg": 6.8, "Ni": 16.3, "Zn": 15.4}}, "ground_state": {"method": "r²SCAN", "program": "our DFT code", "energy_above_hull_meV_per_atom": 44, "magnetic_order": "none"}, "run_times": {"this_property": ["Our DFT code, r²SCAN single point with Bader charges (18 atoms, 432 k-points): 2.3 min on 4 vCPUs (Intel Xeon)."]}}